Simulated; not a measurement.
{"property": "segregation of a dopant, solute or vacancy to a planar fault", "host": "GaP", "host_structure": "zinc-blende", "fault": "coherent twin boundary on (1 1 1)", "guest": "Si on a site of P, at a charge of −1", "series": ["Guests on sites of P at the coherent twin boundary on (1 1 1) in zinc-blende GaP"], "definition": "A segregation energy is that of the cell with the guest at a site, less that with it at the reference, 8.3 Å from the fault's middle. A negative one means that the fault binds the guest. The twin is a rotated one, which keeps the crystal's polarity. The cell has a uniform background of opposite charge, and no free carriers. The record is for this charge alone, which needn't be the stable one. The fault is polar: in r²SCAN an electron's potential energy steps by −0.003 eV across it, as the height rises towards the cation face. So a negative guest lies 0.003 eV higher anywhere below the fault, until free carriers screen the step. Its energies are shifted to count from the crystal on the other side, with the repeated cell's own field taken out. Every method takes r²SCAN's step, so they agree more than they otherwise would. ", "method": "r²SCAN in VASP 6.6.1, with plane waves and PAW, in a fixed periodic cell of 288 sites, in which the faults lie 19 Å apart and the guest 13.4 Å from its images. The learned potential PET-MAD, which knows no charge, relaxed 24 starts, with the guest or its neighbours pushed off each site. r²SCAN relaxed every atom, from each ideal site, shaken and without symmetry. It took the PAW files P, Ga and Si, and our own optimiser moved the atoms. Any Bader charges are critic2's, on VASP's grid, and any moments are within the PAW spheres. The plane waves had a cutoff of 350 eV, with Gaussian smearing of 0.01 eV, and energies are taken to zero width. The k-mesh was 2×2×1, shifted off Γ. Each final structure was run with and without spin, unless it had closed shells and a gap of over 0.4 eV, and the lower state kept. HSE06 and PBEsol repeated the main sites as single points on r²SCAN's structures, at 350 and 350 eV. The structures were scaled by 1.001 for PBEsol, which brings the pure host to that functional's own volume. HSE06 began from r²SCAN's spin, at the one k-point (¼, ¼, ¼) and with a coarser grid for the orbitals, and its energies add r²SCAN's change from those to its own mesh and grid. There is no spin–orbit coupling, and no vibration or temperature. Neighbours are listed out to 2.89 Å, or to 1.22 times the nearest one's distance if that is more. The clean fault's and the perfect crystal's values are from smaller cells, with their own meshes and cutoffs. VASP's warning BRMIX is harmless where it comes from starting a charged cell with neutral atoms' densities.", "known_errors": "No segregation energy has been checked against a measurement. Wider or longer cells moved ten guests' energies by 0.003 eV (3%) on average, and at most by 0.019. A search with about three times the starts, and harder shakes, changed one of 32 cases drawn at random by over 0.01 eV: an interstitial H, by 0.08. None of those guests had a lone pair. Any checks and tests that are quoted were made in another program, our DFT code, on like cells. On 33 cases in semiconductors, the two programs' segregation energies differed on average by 0.005 eV (2%) in r²SCAN and 0.004 (2%) in HSE06, and at most by 0.04 of 1.5 eV.", "segregation_energy_on_the_site_nearest_the_fault's_middle_eV": {"r2SCAN": 0.007, "HSE06": 0.007, "PBEsol": 0.008}, "agreement": "Every method is within 0.01 of zero.", "lowest_site_near_the_fault": {"height_ang": 4.35, "segregation_energy_eV": {"r2SCAN": -0.002, "HSE06": -0.001, "PBEsol": -0.002}}, "sites": [{"height_ang": 1.19, "segregation_energy_eV": {"r2SCAN": 0.007, "HSE06": 0.007, "PBEsol": 0.008}, "r2SCAN": {"without_the_guest": {"stacking": "hexagonal", "neighbours_ang": "3 Ga at 2.368, 1 Ga at 2.378"}, "neighbours_ang": "3 Ga at 2.351, 1 Ga at 2.364", "move_off_the_site_ang": 0.0, "bader_charge_e": -0.1, "gap_on_a_mesh_that_misses_the_band_edges_eV": 1.65}}, {"height_ang": -1.98, "segregation_energy_eV": {"r2SCAN": 0.004, "HSE06": 0.002, "PBEsol": 0.005}, "r2SCAN": {"without_the_guest": {"stacking": "cubic", "neighbours_ang": "4 Ga at 2.368"}, "neighbours_ang": "4 Ga at 2.352", "move_off_the_site_ang": 0.01, "bader_charge_e": -0.1, "gap_on_a_mesh_that_misses_the_band_edges_eV": 1.65}}, {"height_ang": 4.35, "segregation_energy_eV": {"r2SCAN": -0.002, "HSE06": -0.001, "PBEsol": -0.002}, "r2SCAN": {"without_the_guest": {"stacking": "cubic", "neighbours_ang": "4 Ga at 2.367"}, "neighbours_ang": "4 Ga at 2.350", "move_off_the_site_ang": 0.0, "bader_charge_e": -0.1, "gap_on_a_mesh_that_misses_the_band_edges_eV": 1.68}}, {"height_ang": -5.14, "segregation_energy_eV": {"r2SCAN": 0.003}, "r2SCAN": {"without_the_guest": {"stacking": "cubic", "neighbours_ang": "4 Ga at 2.367"}, "neighbours_ang": "4 Ga at 2.350", "move_off_the_site_ang": 0.0, "bader_charge_e": -0.1, "gap_on_a_mesh_that_misses_the_band_edges_eV": 1.7}}, {"height_ang": 7.5, "segregation_energy_eV": {"r2SCAN": 0.0}, "r2SCAN": {"without_the_guest": {"stacking": "cubic", "neighbours_ang": "4 Ga at 2.367"}, "neighbours_ang": "4 Ga at 2.351", "move_off_the_site_ang": 0.0, "bader_charge_e": -0.1, "gap_on_a_mesh_that_misses_the_band_edges_eV": 1.71}}, {"height_ang": -8.29, "role": "the reference", "stands_at_eV": 0.002, "r2SCAN": {"without_the_guest": {"stacking": "cubic", "neighbours_ang": "4 Ga at 2.367"}, "neighbours_ang": "4 Ga at 2.350", "move_off_the_site_ang": 0.0, "bader_charge_e": -0.1, "gap_on_a_mesh_that_misses_the_band_edges_eV": 1.72}}], "clean_fault_r2SCAN": {"energy_mJ_per_m2": 20.4, "expansion_along_the_normal_ang": 0.013, "volume_for_each_site_ang3": 20.43}, "perfect_crystal_r2SCAN": {"space_group": "F-43m (216)", "unstrained_cell_to_which_the_indices_refer": {"a_ang": 5.466, "b_ang": 5.466, "c_ang": 5.466, "alpha": 90.0, "beta": 90.0, "gamma": 90.0}, "bulk_modulus_at_fixed_shape_and_sites_GPa": 91, "unstrained_gap_on_its_own_denser_mesh_eV": 1.9}, "structures_r2SCAN": {"about": "The atoms are those nearest the guest, in Å from it, with z along the fault's normal.", "cell_ang": [[11.596, -6.695, 0.0], [0.0, 13.39, 0.0], [0.0, 0.0, 37.899]], "at_a_height_of_1.19_ang": ["Si 0.000 0.000 0.000", "Ga 1.919 1.108 0.785", "Ga 0.000 -2.216 0.785", "Ga -1.920 1.108 0.785", "Ga 0.002 0.000 -2.364", "P -1.952 3.355 0.006", "P 1.953 3.355 0.006", "P 3.882 0.013 0.006", "P -1.929 -3.369 0.006", "P 1.930 -3.369 0.006", "P -3.882 0.013 0.006", "P 1.948 1.125 3.166", "P -0.002 -2.252 3.166", "P -1.952 1.125 3.166", "P -1.930 1.116 -3.197", "P 0.002 -2.231 -3.197", "P 1.935 1.116 -3.197"], "at_the_reference": ["Si 0.000 0.000 0.000", "Ga -1.920 -1.108 0.778", "Ga 0.001 2.217 0.778", "Ga 1.920 -1.108 0.778", "Ga 0.000 0.001 -2.352", "P 1.932 3.367 0.005", "P 1.950 -3.356 0.005", "P -3.881 -0.010 0.005", "P 0.000 2.251 3.162", "P 3.882 -0.010 0.005", "P -1.950 -1.127 3.161", "P -1.950 -3.356 0.005", "P 1.950 -1.127 3.161", "P -1.931 3.367 0.005", "P 1.933 1.117 -3.179", "P 0.000 -2.232 -3.180", "P -1.933 1.117 -3.179"]}, "run_times": ["r²SCAN relaxation of the perfect crystal, in VASP (2 atoms): 101 s on 16 vCPUs (AMD EPYC).", "r²SCAN relaxation of a fault, with single points of it and of the perfect crystal, in VASP, 2 runs (24 to 44 atoms): 534 to 1,458 s each on 32 vCPUs (AMD EPYC).", "a search of a guest's sites and forms on the learned potential PET-MAD (288 atoms): 148 s on 16 vCPUs (AMD EPYC).", "r²SCAN runs of the wide cell without a guest, in VASP, 2 runs (288 atoms): 1,179 to 5,786 s each on 32 vCPUs (AMD EPYC).", "r²SCAN relaxation and single point of a guest at one site, in VASP, 6 runs (288 atoms): 3,600 to 8,608 s each on 32 vCPUs (AMD EPYC).", "HSE06 single points on r²SCAN's structures, in VASP, 4 runs (288 atoms): 5,746 to 6,819 s each on 32 vCPUs (AMD EPYC).", "PBEsol search for the perfect crystal's volume, in VASP (2 atoms): 11 s on 16 vCPUs (AMD EPYC).", "PBEsol single points on r²SCAN's structures, in VASP, 4 runs (288 atoms): 509 to 787 s each on 32 vCPUs (AMD EPYC, Intel Xeon)."]}